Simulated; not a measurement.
{"formula": "Ca3Ga2Al3", "space_group": "P6_3/mmc", "property": "Bader charges", "method": {"name": "r²SCAN, with Bader's analysis of the density", "program": "our DFT code", "known_error": "In our tests on over 100 crystals, our DFT code's and VASP's mean charges of an element differed by 0.01 e in the median, and by about 0.3 e at most, in perchlorates, where our DFT code's match a calculation with all the electrons."}, "notes": ["Sites are numbered by element in the order of the structure's list, and are given only where an element's atoms differ by 0.05 e or more.", "A Bader charge is not an oxidation state: in a salt it's usually smaller, and in an alloy it also counts how the atoms share the space.", "Our own script averages the atoms' charges, and gives any maximum of the density on a bond between two like atoms of a non-metal or metalloid to those atoms.", "Electrons between the atoms, as in an electride, count as an atom's unless the density has a maximum there."], "structure": {"cell": {"a": 5.51, "c": 13.756}, "sites": [["Ca", "2a", 0, 0, 0], ["Ca", "4f", "1/3", "2/3", 0.1231], ["Ga", "4f", "1/3", "2/3", 0.5958], ["Al", "6h", 0.8365, 0.673, 0.25]], "relaxed_in": "r²SCAN", "starting_structure": "a guess, made by putting other elements into another crystal's structure, and relaxing or resizing it with learned potentials"}, "values": {"mean_charges_e": {"Ca": 1.31, "Ga": -1.86, "Al": -0.07}, "charges_of_unlike_sites_e": {"Ca1": 1.35, "Ca2": 1.29}, "mean_basin_volumes_Å3": {"Ca": 15.5, "Ga": 35.7, "Al": 21.0}}, "ground_state": {"method": "r²SCAN", "program": "our DFT code", "energy_above_hull_meV_per_atom": 6, "magnetic_order": "none"}, "run_times": {"this_property": ["Our DFT code, r²SCAN single point with Bader charges (16 atoms, 324 k-points): 37 s on 4 vCPUs (AMD EPYC)."]}}